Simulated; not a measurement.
{"subject": "Segregation of Si to the Σ9 (221)[1-10] symmetric tilt boundary of W (bcc)", "series": ["Guests at the Σ9 (221)[1-10] symmetric tilt boundary of W (bcc), in which the guest changes", "Si at the grain boundaries of W (bcc), in which the boundary changes", "Si at the Σ9 (221)[1-10] symmetric tilt boundary of bcc metals, in which the host changes"], "method": "Plane-wave PAW r²SCAN in our DFT code, at a cutoff of 330 eV, with no spin–orbit coupling, zero-point energy or entropy. The periodic cell has 148 sites and one guest for every 0.90 nm² of the boundary, 7.1 Å from its images. Its size is fixed, and its second boundary, whose atoms are held, is 13.3 Å away. The learned potential PET-MAD proposed forms at the boundary from 130 starts. r²SCAN relaxed 10 of those forms, mostly the likeliest to be lowest. The perfect crystal, in a cell of 128 sites, was searched likewise. The starts had the guest both on sites and in holes, and an atom that it replaces goes to the perfect crystal. A guest beside a vacancy wasn't tried, and a large one may lie lower there. Relaxations ran to 0.015 eV/Å, looser than the program's default, on 4 k-points with a Gaussian smearing of 0.25 eV. Each energy is a single point on 23 k-points, at a smearing of 0.15 eV, with a search for lower electronic states, extrapolated to no smearing. In those the program solves a few k-points and interpolates to the rest, which isn't its default, and the search's trials take a coarser mesh. The other cells' meshes are about as dense. The other methods are such single points on r²SCAN's lowest structures, scaled to their own volume of W: PBEsol (330 eV, lengths × 0.9952) and RPBE (330 eV, lengths × 1.0091). Neighbours are an element's atoms up to 1.25 times as far as its nearest. A segregation energy is a form's energy less that of the guest's lowest form in the perfect crystal, so a negative one means that the boundary binds it. Whether the guest would dissolve or precipitate isn't tested.", "known_errors": "In our tests on 14 cases in metals, twice the area moved the lowest segregation energy by 0.04 eV on average (6% of the mean size, and at most 0.20 eV), and the change in the work of separation by 0.05 eV on average (5% of the mean size, and at most 0.39 eV). Harder searches on other potentials found a form over 0.05 eV lower, in the bulk or at the boundary, in none of 40 random cases, and on the faces in 1 of 40.", "lab_check": "This sort missed its lab check, of segregation energies in metals. Differences between guests' enthalpies in one metal were off by 0.43 eV, or 139% of their measured size. The median of three of our higher-energy boundaries stood for a polycrystal. Ours is the lowest site's energy at 0 K, while a measurement is made hot, and averages over many sites.", "clean_boundary": {"method": "r²SCAN", "crystal": "bcc", "sigma": 9, "disorientation_deg": 38.94, "energy_J_m2": 2.921, "excess_volume_A": 0.24, "work_of_separation_J_m2": 4.91, "roomiest_hole_radius_A": 2.18, "roomiest_hole_radius_in_the_bulk_A": 1.77, "repeat_in_coincidence_cells": 3, "found_by": "A search of 2,034 trials on interatomic potentials, ranked by the learned PET-MAD, varied the grains' slide, the boundary's number of atoms and its repeat, at the crystal's composition. r²SCAN relaxed the lowest candidates, and this is the lowest of those that ended soundly, or the simplest that ties with it. Another form lies within 3% of its energy."}, "in_the_perfect_crystal": [{"form": "in place of W", "r²SCAN": {"site_without_the_guest": {"neighbours": "14 W at a mean 2.92 Å", "Voronoi_volume_A3": 15.9}, "guest_to_neighbours_A": {"W": [2.75, 2.75, 2.75, 2.75, 2.75, 2.75, 2.75, 2.75, 3.14, 3.14, 3.14, 3.14, 3.14, 3.14]}, "guest_Voronoi_volume_A3": 15.9, "largest_move_of_the_host_A": 0.03, "guest_Bader_charge_e": -0.4}}], "at_the_boundary": [{"form": "in place of W, 2.0 Å from the plane", "such_places_per_nm2": 1.11, "r²SCAN": {"site_without_the_guest": {"neighbours": "10 W at a mean 2.80 Å", "Voronoi_volume_A3": 16.1}, "guest_off_that_site_A": 0.35, "guest_to_neighbours_A": {"W": [2.44, 2.46, 2.52, 2.61, 2.64, 2.65, 2.66, 2.83, 2.88]}, "guest_Voronoi_volume_A3": 14.1, "largest_move_of_the_host_A": 0.58, "guest_Bader_charge_e": -0.6, "segregation_energy_eV": -2.1}}, {"form": "in place of W, 2.0 Å from the plane", "such_places_per_nm2": 1.11, "r²SCAN": {"site_without_the_guest": {"neighbours": "10 W at a mean 2.78 Å", "Voronoi_volume_A3": 16.0}, "guest_to_neighbours_A": {"W": [2.44, 2.5, 2.51, 2.68, 2.69, 2.69, 2.71, 2.85, 2.91, 2.94]}, "guest_Voronoi_volume_A3": 14.3, "largest_move_of_the_host_A": 0.55, "guest_Bader_charge_e": -0.54, "segregation_energy_eV": -2.01}}, {"form": "in place of W, 1.9 Å from the plane", "such_places_per_nm2": 1.11, "r²SCAN": {"site_without_the_guest": {"neighbours": "11 W at a mean 2.87 Å", "Voronoi_volume_A3": 16.5}, "guest_off_that_site_A": 0.46, "guest_to_neighbours_A": {"W": [2.44, 2.45, 2.52, 2.59, 2.63, 2.69, 2.69, 2.85, 2.87]}, "guest_Voronoi_volume_A3": 14.1, "largest_move_of_the_host_A": 0.65, "guest_Bader_charge_e": -0.58, "segregation_energy_eV": -1.91}}, {"form": "in place of W, on the plane", "such_places_per_nm2": 1.11, "r²SCAN": {"site_without_the_guest": {"neighbours": "10 W at a mean 2.79 Å", "Voronoi_volume_A3": 16.4}, "guest_to_neighbours_A": {"W": [2.49, 2.53, 2.57, 2.65, 2.65, 2.68, 2.7, 2.75, 2.97, 3.03]}, "guest_Voronoi_volume_A3": 14.9, "largest_move_of_the_host_A": 0.57, "guest_Bader_charge_e": -0.47, "segregation_energy_eV": -1.82}}, {"form": "in place of W, on the plane", "such_places_per_nm2": 1.11, "r²SCAN": {"site_without_the_guest": {"neighbours": "10 W at a mean 2.77 Å", "Voronoi_volume_A3": 15.7}, "guest_to_neighbours_A": {"W": [2.5, 2.51, 2.6, 2.61, 2.67, 2.68, 2.7, 2.7, 3.08, 3.1]}, "guest_Voronoi_volume_A3": 14.9, "largest_move_of_the_host_A": 0.11, "guest_Bader_charge_e": -0.45, "segregation_energy_eV": -1.77}}, {"form": "in place of W, on the plane", "such_places_per_nm2": 1.11, "r²SCAN": {"site_without_the_guest": {"neighbours": "10 W at a mean 2.80 Å", "Voronoi_volume_A3": 16.5}, "guest_to_neighbours_A": {"W": [2.49, 2.51, 2.58, 2.64, 2.66, 2.68, 2.69, 2.75, 3.02, 3.06]}, "guest_Voronoi_volume_A3": 14.9, "largest_move_of_the_host_A": 0.59, "guest_Bader_charge_e": -0.47, "segregation_energy_eV": -1.72}}, {"form": "in place of W, 3.5 Å from the plane (the tightest site)", "such_places_per_nm2": 1.11, "r²SCAN": {"site_without_the_guest": {"neighbours": "14 W at a mean 2.91 Å", "Voronoi_volume_A3": 15.5}, "guest_to_neighbours_A": {"W": [2.52, 2.55, 2.55, 2.68, 2.73, 2.75, 2.77, 2.86, 2.89, 2.91]}, "guest_Voronoi_volume_A3": 14.9, "largest_move_of_the_host_A": 0.86, "guest_Bader_charge_e": -0.45, "segregation_energy_eV": -0.71}}, {"form": "in place of W, 1.9 Å from the plane (the roomiest site)", "such_places_per_nm2": 1.11, "r²SCAN": {"site_without_the_guest": {"neighbours": "14 W at a mean 3.02 Å", "Voronoi_volume_A3": 17.7}, "guest_off_that_site_A": 0.88, "guest_to_neighbours_A": {"W": [2.68, 2.69, 2.72, 2.72, 2.75, 2.75, 2.8, 2.84, 2.93, 3.08, 3.16]}, "guest_Voronoi_volume_A3": 17.2, "largest_move_of_the_host_A": 0.1, "guest_Bader_charge_e": -0.32, "segregation_energy_eV": 0.01}}], "lowest_form": {"segregation_energy_eV": {"r²SCAN": -2.1, "PBEsol": -1.96, "RPBE": -1.97}, "agreement": "The methods agree on the sign. In r²SCAN, PBEsol and RPBE the boundary binds the guest. They span 0.14 eV, or 7% of the largest.", "second_code": "On the same structures and the relaxations' k-points, VASP's r²SCAN differs from our DFT code's by -0.002 eV, or 0.1% of the value."}, "cohesion": {"method": "The cell is parted at the weakest cut that was found for the clean boundary (others may be as weak) by 13 Å of vacuum, with a dipole correction, and relaxed. The change in the work of separation is the guest's energy on the faces less that in its lowest form at the boundary (Rice and Wang's measure), so a positive one strengthens it and a negative one embrittles it. This is ideal brittle parting, with no plasticity, and it matters only as far as the guest gathers there. r²SCAN relaxed 4 of the potential's forms on the faces.", "lab_check": "This sort passed its lab check, of the sign of a guest's effect on cohesion in metals. Most of those measurements are loose, and the size of the change is unchecked.", "with_the_guest_in_its_lowest_form_on_or_just_under_either_face": {"form": "in place of W, in the outermost plane of a face", "r²SCAN": {"site_without_the_guest": {"neighbours": "7 W at a mean 2.81 Å"}, "guest_to_neighbours_A": {"W": [2.52, 2.7, 2.7, 2.72, 2.93, 2.94, 2.95]}, "largest_move_of_the_host_A": 0.09, "guest_Bader_charge_e": -0.46, "change_in_work_function_eV": 0.14, "segregation_energy_eV": -2.47}, "change_in_work_of_separation_eV_per_guest": {"r²SCAN": -0.36, "PBEsol": -0.35, "RPBE": -0.32}, "at_this_coverage": {"r²SCAN": {"J_m2": -0.06, "percent_of_the_clean_work": -1.3}}, "agreement": "The methods agree on the sign. In r²SCAN, PBEsol and RPBE it lowers the work of separation of the boundary. They span 0.04 eV, or 11% of the largest."}, "with_the_guest_left_where_that_cut_finds_it": {"form": "in place of W, 0.8 Å beneath the outermost plane of a face, though open to the vacuum", "r²SCAN": {"site_without_the_guest": {"neighbours": "10 W at a mean 2.85 Å"}, "guest_to_neighbours_A": {"W": [2.66, 2.68, 2.7, 2.72, 2.74, 2.77, 2.91, 3.04, 3.15, 3.16]}, "largest_move_of_the_host_A": 0.13, "guest_Bader_charge_e": -0.41, "change_in_work_function_eV": 0.0, "segregation_energy_eV": -1.71}, "change_in_work_of_separation_eV_per_guest": {"r²SCAN": 0.39, "PBEsol": 0.4, "RPBE": 0.38}, "at_this_coverage": {"r²SCAN": {"J_m2": 0.07, "percent_of_the_clean_work": 1.4}}, "agreement": "The methods agree on the sign. In r²SCAN, PBEsol and RPBE it raises the work of this parting, which isn't the easiest. They span 0.02 eV, or 5% of the largest."}}, "structure": {"about": "The lowest form at the boundary, relaxed in r²SCAN, in Å, from the guest outwards. The boundary is normal to z.", "cell": [[11.204, -6.722, 0.0], [2.241, 6.722, 0.0], [0.0, 0.0, 26.535]], "atoms": "Si 0.00 0.00 0.00; W 0.20 1.10 2.17; W 0.02 0.79 -2.32; W 0.01 -2.25 -1.13; W -2.00 -1.18 1.20; W 2.18 1.48 -0.19; W 2.04 -1.26 1.13; W -2.14 1.58 -0.12; W -2.16 -0.72 -1.67; W 2.23 -0.77 -1.65; W 0.02 3.04 -0.57; W -0.22 -3.16 1.56; W -0.16 -1.51 3.65; W 2.95 1.29 2.34; W 0.03 -1.49 -3.80; W -2.51 1.91 2.60; W -2.21 2.28 -2.73; W 2.26 2.26 -2.74; W -4.29 -0.01 0.42; W 2.21 -3.74 -0.37; W 4.40 -0.11 0.43; W 2.01 -0.15 4.24; W -2.16 4.01 1.30; W -0.20 3.63 3.11; W 2.08 -3.03 3.06; W -2.37 -0.12 4.19; W 2.27 0.00 -4.30; W -2.21 0.02 -4.34; W 2.26 -2.99 -3.19; W -0.19 1.43 4.77; W 0.03 3.76 -3.27; W -4.43 0.80 -2.18; W 4.50 0.77 -2.16; W 0.03 1.52 -4.88; W 4.49 -2.25 -1.10; W -2.20 4.55 -1.22; W -4.43 3.03 -0.44; W 4.47 -3.00 1.54; W 4.36 -1.29 3.49; W -5.35 1.34 2.32; W 4.50 -1.48 -3.73; W -0.16 -0.82 6.31; W -0.16 -3.82 5.14; W -2.38 2.94 5.26; W 0.04 -0.76 -6.43; W 0.03 -3.72 -5.39; W 2.11 -2.32 5.76; W -2.21 3.01 -5.40; W -4.50 3.73 3.12; W -4.45 3.75 -3.20; W -2.38 -2.30 5.80; W 2.28 -2.23 -5.87; W -2.21 -2.24 -5.91; W 3.30 -5.36 2.33; W -4.44 1.51 -4.81; W -2.35 5.24 3.64; W -4.58 1.44 4.83; W -2.20 5.25 -3.78; W 4.51 -4.46 -2.67; W 4.52 -5.21 -0.10; W -4.46 5.51 1.14; W 2.09 0.70 6.83; W -2.38 0.69 6.87; W 2.27 0.77 -6.93; W -2.20 0.77 -6.98; W 2.09 -5.28 4.77; W 2.27 -5.21 -4.79; W -4.46 5.99 -1.63; W 4.33 -0.82 6.28; W 4.35 -3.79 5.07; W -0.15 2.19 7.37; W 4.51 -0.75 -6.34; W -4.45 -0.76 -6.41; W 0.02 2.25 -7.51; W -4.61 -0.82 6.33; W 6.65 -0.12 4.25; W 4.52 -3.73 -5.32; W -6.69 0.01 -4.26; W -0.15 -3.04 7.86; W -4.45 4.48 -5.85; W -4.63 4.42 5.79; W 0.06 -3.00 -8.12; W 2.10 -1.54 8.39; W 2.10 -4.53 7.35; W -2.39 -1.55 8.43; W -2.19 -1.50 -8.50; W 2.33 -1.51 -8.49; W 2.28 -4.49 -7.39; W -0.15 -0.04 8.95; W -4.44 2.25 -7.46; W -4.62 2.19 7.38; W 0.12 0.03 -9.04; W -2.39 3.68 7.91; W -2.22 3.73 -8.19; W 4.34 -3.05 7.86; W 4.51 -3.01 -7.99; W 2.09 1.46 9.46; W -2.39 1.45 9.50; W 4.34 -0.05 8.92; W 4.53 0.07 -8.91; W 2.29 1.38 -9.65; W -4.50 0.05 -9.01; W 4.34 -6.01 6.85; W -4.63 -0.05 8.97; W -2.22 1.21 -9.77; W 4.53 -5.96 -6.89; W -0.15 2.96 10.03; W 0.04 2.98 -10.16; W -0.15 -2.27 10.51; W -4.49 5.21 -8.42; W 2.10 -3.77 9.98; W -4.63 5.17 8.43; W 2.32 -3.84 -9.96; W -0.87 -1.37 -10.96; W 2.10 -0.78 11.01; W -2.39 -0.79 11.07; W -4.63 2.95 10.04; W 1.92 -1.71 -11.19; W -4.62 2.95 -10.14; W -3.42 -1.41 -10.94; W -0.15 0.75 11.58; W 4.33 -2.28 10.52; W 4.34 -5.27 9.47; W -2.39 4.43 10.56; W 4.67 -1.69 -10.70; W 4.50 -5.36 -9.64; W -0.10 1.37 -12.22; W -2.38 2.96 -11.71; W 4.33 0.72 11.55; W 0.01 -3.74 -11.78; W 2.10 2.23 12.09; W -4.64 0.72 11.62; W -2.39 2.23 12.14; W -3.75 5.34 -10.93; W -4.64 1.21 -12.14; W 4.33 1.40 -12.26; W -2.34 0.06 -12.87; W 2.11 0.08 -12.94; W -0.10 -1.51 13.06; W 2.10 -3.03 12.64; W 4.27 -3.85 -11.91; W -0.14 3.73 12.81; W -4.64 5.91 11.07; W 4.34 -4.54 12.07; W 4.27 -1.53 13.14; W -4.66 3.68 12.80; W -2.42 5.19 13.15; W 6.46 0.01 -12.87"}, "run_times": ["relaxations with the learned potential PET-MAD, which propose the guest's sites, 3 runs (128 to 148 atoms): 112 to 325 s each on 16 vCPUs (AMD EPYC, Intel Xeon).", "r²SCAN relaxation in our DFT code, 29 runs (128 to 149 atoms): 111 to 2,270 s each on 8 vCPUs (AMD EPYC, AMD EPYC 9755, Intel Xeon, Intel Xeon 6975P-C).", "r²SCAN single point, with a search for lower electronic states, in our DFT code (128 atoms): 31 s on one H200.", "r²SCAN single point, with a search for lower electronic states, in our DFT code, 2 runs (128 to 148 atoms): 715 to 918 s each on 16 vCPUs (AMD EPYC, Intel Xeon).", "PBEsol stresses of the perfect crystal, for its lattice, in our DFT code (1 atoms): 4 s on 16 vCPUs (AMD EPYC).", "PBEsol single point, with a search for lower electronic states, in our DFT code (128 atoms): 212 s on 16 vCPUs (Intel Xeon).", "PBEsol single point, with a search for lower electronic states, in our DFT code (128 atoms): 14 s on one H200.", "RPBE stresses of the perfect crystal, for its lattice, in our DFT code (1 atoms): 5 s on 16 vCPUs (AMD EPYC).", "RPBE single point, with a search for lower electronic states, in our DFT code (128 atoms): 123 s on 16 vCPUs (Intel Xeon).", "RPBE single point, with a search for lower electronic states, in our DFT code (128 atoms): 12 s on one H200.", "r²SCAN single point, with a search for lower electronic states, in our DFT code, 12 runs (148 to 149 atoms): 37 to 69 s each on one H100.", "PBEsol single point, with a search for lower electronic states, in our DFT code, 5 runs (148 atoms): 26 to 32 s each on one H100.", "RPBE single point, with a search for lower electronic states, in our DFT code, 5 runs (148 atoms): 24 to 36 s each on one H100."]}